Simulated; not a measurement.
{"series": "On CoCl₂(10-14) with one added CoCl₂ unit, one Co atom takes one CO after another", "what_changes": "their number", "about": "These values are gathered from the members' own records, and the series may have further members that aren't given here. A pair of members is compared in the methods that have both. The methods disagree on it if two put it in opposite orders, each by more than any stated margin, and it's otherwise too close to tell if one is within that margin. Signs are counted likewise. A percentage is null where the mean size is within the margin. Agreement between methods doesn't show that they're right.", "quantities": [{"quantity": "the energy to take up the last ligand, in eV", "methods_and_checks": ["A model of a step in thermal atomic layer etching. Materials and reagents are varied systematically, so this pair needn't be a known or workable etch. Each value is the energy of its equation's right side less the left, so a large positive one is a very unfavourable step. What isn't in square brackets is a gas. Each gas is the one written molecule, though some would condense or form dimers, as those of Al and Ga do strongly. Plane-wave PAW DFT, with no zero-point terms. Learned potentials proposed the structures, r²SCAN+rVV10 converged them, and any other method is a single point on those. RPBE has no dispersion term, so can put a state that dispersion binds, as it does a large adsorbed molecule, far too high. This sort of step hasn't been checked against measurements on surfaces. With two or more ligands on the atom, one search alone can miss a far lower form. "], "members": [{"member": "1", "note": "[surface] + CO → [Co with 1 CO]. It starts from a rebuilt surface, 0.15 eV below the prepared one in r²SCAN+rVV10, in which the Co atom has moved 2.9 Å and has 4 Cl as neighbours. HSE06-D3(BJ) and rev-vdW-DF2 are less sure here.", "r²SCAN+rVV10": -1.18, "HSE06-D3(BJ)": -0.91, "rev-vdW-DF2": -1.2, "RPBE": -0.94}, {"member": "2", "note": "[Co with 1 CO] + CO → [Co with 2 CO]. It starts from a rebuilt surface, 0.15 eV below the prepared one in r²SCAN+rVV10, in which the Co atom has moved 2.9 Å and has 4 Cl as neighbours. With 2 CO, a form with a ligand on a neighbouring atom may lie lower. The Co ion's spin changes, on which methods differ much. HSE06-D3(BJ) and rev-vdW-DF2 are less sure here.", "r²SCAN+rVV10": -0.95, "HSE06-D3(BJ)": -0.45, "rev-vdW-DF2": -1.24, "RPBE": -0.53}], "agreement": {"margin": 0.03, "all methods but RPBE": {"on_each_member's_sign": {"agree": 2, "disagree": 0}, "on_each_pair's_order": {"agree": 0, "disagree": 1}}, "all methods": {"on_each_member's_sign": {"agree": 2, "disagree": 0}, "on_each_pair's_order": {"agree": 0, "disagree": 1}}, "HSE06-D3(BJ) against r²SCAN+rVV10": {"on_each_member's_sign": {"agree": 2, "disagree": 0}, "on_each_pair's_order": {"agree": 1, "disagree": 0}, "mean_difference": 0.385, "mean_absolute_difference_as_percent_of_the_mean_size": 36.2, "mean_absolute_difference_in_changes_between_members_as_percent_of_their_mean_size": 100.0}, "rev-vdW-DF2 against r²SCAN+rVV10": {"on_each_member's_sign": {"agree": 2, "disagree": 0}, "on_each_pair's_order": {"agree": 0, "disagree": 1}, "mean_difference": -0.155, "mean_absolute_difference_as_percent_of_the_mean_size": 14.6, "mean_absolute_difference_in_changes_between_members_as_percent_of_their_mean_size": 117.4}, "RPBE against r²SCAN+rVV10": {"on_each_member's_sign": {"agree": 2, "disagree": 0}, "on_each_pair's_order": {"agree": 1, "disagree": 0}, "mean_difference": 0.33, "mean_absolute_difference_as_percent_of_the_mean_size": 31.0, "mean_absolute_difference_in_changes_between_members_as_percent_of_their_mean_size": 78.3}}}, {"quantity": "the energy for the atom to leave with its ligands, in eV", "methods_and_checks": ["A model of a step in thermal atomic layer etching. Materials and reagents are varied systematically, so this pair needn't be a known or workable etch. Each value is the energy of its equation's right side less the left, so a large positive one is a very unfavourable step. What isn't in square brackets is a gas. Each gas is the one written molecule, though some would condense or form dimers, as those of Al and Ga do strongly. Plane-wave PAW DFT, with no zero-point terms. Learned potentials proposed the structures, r²SCAN+rVV10 converged them, and any other method is a single point on those. RPBE has no dispersion term, so can put a state that dispersion binds, as it does a large adsorbed molecule, far too high. This sort of step hasn't been checked against measurements on surfaces. With two or more ligands on the atom, one search alone can miss a far lower form. "], "members": [{"member": "1", "note": "[Co with 1 CO] → [vacancy] + CoCl₂(CO). It starts from a rebuilt surface, 0.15 eV below the prepared one in r²SCAN+rVV10, in which the Co atom has moved 2.9 Å and has 4 Cl as neighbours. In r²SCAN+rVV10 another spin of CoCl₂(CO) lies within 0.3 eV, which the other methods didn't calculate and may prefer. The Co ion's spin changes, on which methods differ much. HSE06-D3(BJ) and rev-vdW-DF2 are less sure here.", "r²SCAN+rVV10": 1.95, "HSE06-D3(BJ)": 2.22, "rev-vdW-DF2": 1.44, "RPBE": 0.5}, {"member": "2", "note": "[Co with 2 CO] → [vacancy] + CoCl₂(CO)₂. It starts from a rebuilt surface, 0.15 eV below the prepared one in r²SCAN+rVV10, in which the Co atom has moved 2.9 Å and has 4 Cl as neighbours. With 2 CO, a form with a ligand on a neighbouring atom may lie lower. In r²SCAN+rVV10 another spin of CoCl₂(CO)₂ lies within 0.3 eV, which the other methods didn't calculate and may prefer. HSE06-D3(BJ) and rev-vdW-DF2 are less sure here.", "r²SCAN+rVV10": 1.73, "HSE06-D3(BJ)": 1.55, "rev-vdW-DF2": 1.55, "RPBE": 0.18, "ωB97M-V": 1.6}], "agreement": {"margin": 0.03, "all methods but RPBE": {"on_each_member's_sign": {"agree": 2, "disagree": 0}, "on_each_pair's_order": {"agree": 0, "disagree": 1}}, "all methods": {"on_each_member's_sign": {"agree": 2, "disagree": 0}, "on_each_pair's_order": {"agree": 0, "disagree": 1}}, "HSE06-D3(BJ) against r²SCAN+rVV10": {"on_each_member's_sign": {"agree": 2, "disagree": 0}, "on_each_pair's_order": {"agree": 1, "disagree": 0}, "mean_difference": 0.045, "mean_absolute_difference_as_percent_of_the_mean_size": 12.2, "mean_absolute_difference_in_changes_between_members_as_percent_of_their_mean_size": 204.5}, "rev-vdW-DF2 against r²SCAN+rVV10": {"on_each_member's_sign": {"agree": 2, "disagree": 0}, "on_each_pair's_order": {"agree": 0, "disagree": 1}, "mean_difference": -0.345, "mean_absolute_difference_as_percent_of_the_mean_size": 18.8, "mean_absolute_difference_in_changes_between_members_as_percent_of_their_mean_size": 150.0}, "RPBE against r²SCAN+rVV10": {"on_each_member's_sign": {"agree": 2, "disagree": 0}, "on_each_pair's_order": {"agree": 1, "disagree": 0}, "mean_difference": -1.5, "mean_absolute_difference_as_percent_of_the_mean_size": 81.5, "mean_absolute_difference_in_changes_between_members_as_percent_of_their_mean_size": 45.5}}}, {"quantity": "the energy of the whole removal from this site, in eV", "methods_and_checks": ["A model of a step in thermal atomic layer etching. Materials and reagents are varied systematically, so this pair needn't be a known or workable etch. Each value is the energy of its equation's right side less the left, so a large positive one is a very unfavourable step. What isn't in square brackets is a gas. Each gas is the one written molecule, though some would condense or form dimers, as those of Al and Ga do strongly. Plane-wave PAW DFT, with no zero-point terms. Learned potentials proposed the structures, r²SCAN+rVV10 converged them, and any other method is a single point on those. RPBE has no dispersion term, so can put a state that dispersion binds, as it does a large adsorbed molecule, far too high. This sort of step hasn't been checked against measurements on surfaces. With two or more ligands on the atom, one search alone can miss a far lower form. "], "members": [{"member": "1", "note": "[surface] + CO → [vacancy] + CoCl₂(CO). It starts from a rebuilt surface, 0.15 eV below the prepared one in r²SCAN+rVV10, in which the Co atom has moved 2.9 Å and has 4 Cl as neighbours. In r²SCAN+rVV10 another spin of CoCl₂(CO) lies within 0.3 eV, which the other methods didn't calculate and may prefer. The Co ion's spin changes, on which methods differ much. HSE06-D3(BJ) and rev-vdW-DF2 are less sure here.", "r²SCAN+rVV10": 0.77, "HSE06-D3(BJ)": 1.31, "rev-vdW-DF2": 0.25, "RPBE": -0.45, "ωB97M-V": 1.56}, {"member": "2", "note": "[surface] + 2 CO → [vacancy] + CoCl₂(CO)₂. It starts from a rebuilt surface, 0.15 eV below the prepared one in r²SCAN+rVV10, in which the Co atom has moved 2.9 Å and has 4 Cl as neighbours. In r²SCAN+rVV10 another spin of CoCl₂(CO)₂ lies within 0.3 eV, which the other methods didn't calculate and may prefer. The Co ion's spin changes, on which methods differ much. HSE06-D3(BJ) and rev-vdW-DF2 are less sure here.", "r²SCAN+rVV10": -0.4, "HSE06-D3(BJ)": 0.19, "rev-vdW-DF2": -0.89, "RPBE": -1.3, "ωB97M-V": 0.52}], "agreement": {"margin": 0.03, "all methods but RPBE": {"on_each_member's_sign": {"agree": 1, "disagree": 1}, "on_each_pair's_order": {"agree": 1, "disagree": 0}}, "all methods": {"on_each_member's_sign": {"agree": 0, "disagree": 2}, "on_each_pair's_order": {"agree": 1, "disagree": 0}}, "HSE06-D3(BJ) against r²SCAN+rVV10": {"on_each_member's_sign": {"agree": 1, "disagree": 1}, "on_each_pair's_order": {"agree": 1, "disagree": 0}, "mean_difference": 0.565, "mean_absolute_difference_as_percent_of_the_mean_size": 96.6, "mean_absolute_difference_in_changes_between_members_as_percent_of_their_mean_size": 4.3}, "rev-vdW-DF2 against r²SCAN+rVV10": {"on_each_member's_sign": {"agree": 2, "disagree": 0}, "on_each_pair's_order": {"agree": 1, "disagree": 0}, "mean_difference": -0.505, "mean_absolute_difference_as_percent_of_the_mean_size": 86.3, "mean_absolute_difference_in_changes_between_members_as_percent_of_their_mean_size": 2.6}, "ωB97M-V against r²SCAN+rVV10": {"on_each_member's_sign": {"agree": 1, "disagree": 1}, "on_each_pair's_order": {"agree": 1, "disagree": 0}, "mean_difference": 0.855, "mean_absolute_difference_as_percent_of_the_mean_size": 146.2, "mean_absolute_difference_in_changes_between_members_as_percent_of_their_mean_size": 11.1}, "RPBE against r²SCAN+rVV10": {"on_each_member's_sign": {"agree": 1, "disagree": 1}, "on_each_pair's_order": {"agree": 1, "disagree": 0}, "mean_difference": -1.06, "mean_absolute_difference_as_percent_of_the_mean_size": 181.2, "mean_absolute_difference_in_changes_between_members_as_percent_of_their_mean_size": 27.4}}}, {"quantity": "the energy of the whole removal from the bulk crystal, in eV", "methods_and_checks": ["A model of a step in thermal atomic layer etching. Materials and reagents are varied systematically, so this pair needn't be a known or workable etch. Each value is the energy of its equation's right side less the left, so a large positive one is a very unfavourable step. What isn't in square brackets is a gas. Each gas is the one written molecule, though some would condense or form dimers, as those of Al and Ga do strongly. Plane-wave PAW DFT, with no zero-point terms. Learned potentials proposed the structures, r²SCAN+rVV10 converged them, and any other method is a single point on those. RPBE has no dispersion term, so can put a state that dispersion binds, as it does a large adsorbed molecule, far too high. This sort of step hasn't been checked against measurements on surfaces. With two or more ligands on the atom, one search alone can miss a far lower form. "], "members": [{"member": "1", "note": "[Co's share of the crystal] + CO → CoCl₂(CO). In r²SCAN+rVV10 another spin of CoCl₂(CO) lies within 0.3 eV, which the other methods didn't calculate and may prefer. The Co ion's spin changes, on which methods differ much.", "r²SCAN+rVV10": 1.51, "HSE06-D3(BJ)": 2.28, "rev-vdW-DF2": 0.69, "RPBE": -0.05, "ωB97M-V": 2.6}, {"member": "2", "note": "[Co's share of the crystal] + 2 CO → CoCl₂(CO)₂. In r²SCAN+rVV10 another spin of CoCl₂(CO)₂ lies within 0.3 eV, which the other methods didn't calculate and may prefer. The Co ion's spin changes, on which methods differ much.", "r²SCAN+rVV10": 0.34, "HSE06-D3(BJ)": 1.16, "rev-vdW-DF2": -0.44, "RPBE": -0.9, "ωB97M-V": 1.57}], "agreement": {"margin": 0.03, "all methods but RPBE": {"on_each_member's_sign": {"agree": 1, "disagree": 1}, "on_each_pair's_order": {"agree": 1, "disagree": 0}}, "all methods": {"on_each_member's_sign": {"agree": 0, "disagree": 2}, "on_each_pair's_order": {"agree": 1, "disagree": 0}}, "HSE06-D3(BJ) against r²SCAN+rVV10": {"on_each_member's_sign": {"agree": 2, "disagree": 0}, "on_each_pair's_order": {"agree": 1, "disagree": 0}, "mean_difference": 0.795, "mean_absolute_difference_as_percent_of_the_mean_size": 85.9, "mean_absolute_difference_in_changes_between_members_as_percent_of_their_mean_size": 4.3}, "rev-vdW-DF2 against r²SCAN+rVV10": {"on_each_member's_sign": {"agree": 1, "disagree": 1}, "on_each_pair's_order": {"agree": 1, "disagree": 0}, "mean_difference": -0.8, "mean_absolute_difference_as_percent_of_the_mean_size": 86.5, "mean_absolute_difference_in_changes_between_members_as_percent_of_their_mean_size": 3.4}, "ωB97M-V against r²SCAN+rVV10": {"on_each_member's_sign": {"agree": 2, "disagree": 0}, "on_each_pair's_order": {"agree": 1, "disagree": 0}, "mean_difference": 1.16, "mean_absolute_difference_as_percent_of_the_mean_size": 125.4, "mean_absolute_difference_in_changes_between_members_as_percent_of_their_mean_size": 12.0}, "RPBE against r²SCAN+rVV10": {"on_each_member's_sign": {"agree": 0, "disagree": 2}, "on_each_pair's_order": {"agree": 1, "disagree": 0}, "mean_difference": -1.4, "mean_absolute_difference_as_percent_of_the_mean_size": 151.4, "mean_absolute_difference_in_changes_between_members_as_percent_of_their_mean_size": 27.4}}}]}